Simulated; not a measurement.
{"formula": "RaY2Si2O7F2", "space_group": "P-1", "property": "orbital make-up of the electronic states", "method": {"name": "r²SCAN, with Löwdin's projections of the states", "program": "our DFT code", "known_error": "In our tests on 61 crystals, our DFT code and VASP agreed within 0.05 eV on a centre and 1 point on a share nine times in ten, but another choice of orbitals often changes a share by 10 to 60% of itself, and typically moves a centre by 0.1 eV, or by 0.3 for an early metal's d and 0.7 for a metal's p."}, "notes": ["Our DFT code projects the states on free atoms' orbitals, made orthogonal by Löwdin's method, and our own script averages over energy, so counts and shares are approximate.", "A shell's centre is the mean energy of the middle 80% of its filled states, over all its element's atoms, and its marks are the means around their 10% and 90% points. Its count includes its share of the bonds, so a formally empty shell has one too.", "What a shell has below the lowest energy that is counted, as in the 2s bands of N, O and F, is left out, so its count can be short.", "Energies are from the valence-band top, and states are counted down to −12 eV. A shell may have gaps between its marks, so its centre is a mean and needn't be a level. Weight in a distant band can pull a mark far out, and the centre too.", "The shares of the highest filled and the lowest empty state are means over any states that are degenerate with them. Those within 0.3 eV can differ, since a flatter band nearby can outweigh that state.", "The empty d shell of Ra is projected on for the shares, and not for the counts.", "The d shells of Ra and Y are wide enough to take in part of the neighbours' states, so their weight in the filled states can be too high.", "The values leave out spin–orbit coupling.", "The remaining notes are on the crystal's structure and ground state.", "Nearly all the compounds of Ra from which the hull is built are copies of like elements' compounds, so a missing competing phase is likelier than usual.", "The gap in r²SCAN is typically 20 to 30% too narrow, by our tests."], "caution": "Some of these results are doubtful; see the notes after them.", "structure": {"cell": {"a": 5.225, "b": 6.894, "c": 11.824, "alpha": 92.16, "beta": 102.53, "gamma": 111.54}, "sites": [["Ra", "2i", 0.0978, 0.3864, 0.2487], ["Y", "2i", 0.176, 0.1993, 0.6222], ["Y", "2i", 0.3188, 0.1931, 0.9546], ["Si", "2i", 0.269, 0.9333, 0.218], ["Si", "2i", 0.3714, 0.7522, 0.5659], ["O", "2i", 0.0279, 0.2643, 0.788], ["O", "2i", 0.1289, 0.8538, 0.5557], ["O", "2i", 0.1742, 0.0578, 0.1146], ["O", "2i", 0.291, 0.549, 0.6357], ["O", "2i", 0.3235, 0.0727, 0.3456], ["O", "2i", 0.4315, 0.7108, 0.4419], ["O", "2i", 0.4632, 0.1289, 0.7848], ["F", "2i", 0.2913, 0.8326, 0.9454], ["F", "2i", 0.3363, 0.4794, 0.0628]], "relaxed_in": "r²SCAN", "starting_structure": "a guess, made by putting other elements into another crystal's structure, with its cell estimated from like compounds, by learned potentials and a fit to DFT's volumes"}, "values": {"filled_shells": {"Y 4d": {"electrons_per_atom": 1.1, "centre_eV": -3.09, "lower_mark_eV": -5.0, "upper_mark_eV": -1.2}, "Si 3p": {"electrons_per_atom": 0.9, "centre_eV": -3.97, "lower_mark_eV": -6.2, "upper_mark_eV": -2.0}, "O 2p": {"electrons_per_atom": 5.1, "centre_eV": -2.34, "lower_mark_eV": -5.2, "upper_mark_eV": -0.7}, "F 2p": {"electrons_per_atom": 5.6, "centre_eV": -3.07, "lower_mark_eV": -4.0, "upper_mark_eV": -2.0}}, "shares_within_0.3_eV_of_the_valence_band_top_percent": {"O 2p": 95, "Ra 6d": 1, "Y 4d": 1, "the rest": 2}, "shares_within_0.3_eV_of_the_conduction_band_bottom_percent": {"Y 4d": 26, "Ra 6d": 14, "O 2p": 4, "Si 3p": 2, "the rest": 54}, "shares_of_the_highest_filled_state_percent": {"O 2p": 96, "Ra 6d": 1, "Y 4d": 1, "the rest": 2}, "shares_of_the_lowest_empty_state_percent": {"Y 4d": 9, "Ra 6d": 8, "O 2p": 2, "Si 3p": 1, "the rest": 80}}, "ground_state": {"method": "r²SCAN", "program": "our DFT code", "energy_above_hull_meV_per_atom": 0, "magnetic_order": "none"}, "notes_on_the_results": {"notes": ["The rest of the states lies in shells that aren't named, such as most elements' outer s, or in no orbital, as between the atoms. At the conduction-band bottom it is so large that the named shells are a poor description. Most metals' empty p shells aren't projected on, so their neighbours' counts and shares take in part of that weight."]}, "run_times": {"this_property": ["Our DFT code, r²SCAN single point with density of states, 2 runs (28 atoms, 72 k-points, 540-point k-mesh for the density of states): 3.1 to 3.2 min each on 16 vCPUs (Intel Xeon).", "Of these, the runs added for the analysis of the shells (methods run: r²SCAN) used 50 vCPU-minutes.", "Of these, the runs added for the analysis of the band edges (methods run: r²SCAN) used 52 vCPU-minutes.", "A calculation may also rest on runs that weren't added for it."]}}